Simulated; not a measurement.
{"series": "On fluorinated monoclinic HfO₂(-111), with 18.3 F per nm², one Hf atom takes 1 of a neutral base", "what_changes": "the ligand", "about": "These values are gathered from the members' own records, and the series may have further members that aren't given here. A pair of members is compared in the methods that have both. The methods disagree on it if two put it in opposite orders, each by more than any stated margin, and it's otherwise too close to tell if one is within that margin. Signs are counted likewise. A percentage is null where the mean size is within the margin. Agreement between methods doesn't show that they're right.", "quantities": [{"quantity": "the energy to take up the last ligand, in eV", "methods_and_checks": ["A model of a step in thermal atomic layer etching. Materials and reagents are varied systematically, so this pair needn't be a known or workable etch. Each value is the energy of its equation's right side less the left, so a large positive one is a very unfavourable step. What isn't in square brackets is a gas. Each gas is the one written molecule, though some would condense or form dimers, as those of Al and Ga do strongly. Plane-wave PAW DFT, with no zero-point terms. Learned potentials proposed the structures, r²SCAN+rVV10 converged them, and any other method is a single point on those. RPBE has no dispersion term, so can put a state that dispersion binds, as it does a large adsorbed molecule, far too high. This sort of step hasn't been checked against measurements on surfaces. With two or more ligands on the atom, one search alone can miss a far lower form. "], "members": [{"member": "CH₃CN", "note": "[surface] + CH₃CN → [Hf with 1 CH₃CN]. It starts from a rebuilt surface, 1.19 eV below the prepared one in r²SCAN+rVV10, in which the Hf atom has already come out onto the surface, 6.3 Å from its site, and has 6 F as neighbours. An O and an F have also traded sites 8 Å from that atom, which gives 0.2 eV of that gain. With 1 CH₃CN, 1 of the surface's own O has changed site. That state's energy includes this, on which the methods can differ much. The whole face can rebuild to a lower form. Its own record lists a doubt.", "r²SCAN+rVV10": -1.79, "HSE06-D3(BJ)": -1.65, "rev-vdW-DF2": -1.41, "ωB97M-V": -1.76}, {"member": "CO", "note": "[surface] + CO → [Hf with 1 CO]. It starts from a rebuilt surface, 1.19 eV below the prepared one in r²SCAN+rVV10, in which the Hf atom has already come out onto the surface, 6.3 Å from its site, and has 6 F as neighbours. An O and an F have also traded sites 8 Å from that atom, which gives 0.2 eV of that gain. With 1 CO, 1 of the surface's own O has changed site. That state's energy includes this, on which the methods can differ much. By a learned potential, the surface with 1 CO on its Hf atom is metastable by about 0.2 eV. The whole face can rebuild to a lower form. Its own record lists a doubt.", "r²SCAN+rVV10": -0.43, "HSE06-D3(BJ)": -0.28, "rev-vdW-DF2": -0.16, "RPBE": 0.73, "ωB97M-V": -0.34}, {"member": "DME", "note": "[surface] + DME → [Hf with 1 DME]. It starts from a rebuilt surface, 1.19 eV below the prepared one in r²SCAN+rVV10, in which the Hf atom has already come out onto the surface, 6.3 Å from its site, and has 6 F as neighbours. An O and an F have also traded sites 8 Å from that atom, which gives 0.2 eV of that gain. With 1 DME, 1 of the surface's own O has changed site. That state's energy includes this, on which the methods can differ much. DME is 1,2-dimethoxyethane. The whole face can rebuild to a lower form. Its own record lists a doubt.", "r²SCAN+rVV10": -2.39, "HSE06-D3(BJ)": -2.14, "rev-vdW-DF2": -1.83, "RPBE": 0.17, "ωB97M-V": -2.42}, {"member": "NH₃", "note": "[surface] + NH₃ → [Hf with 1 NH₃]. It starts from a rebuilt surface, 1.19 eV below the prepared one in r²SCAN+rVV10, in which the Hf atom has already come out onto the surface, 6.3 Å from its site, and has 6 F as neighbours. An O and an F have also traded sites 8 Å from that atom, which gives 0.2 eV of that gain. With 1 NH₃, 1 of the surface's own O has changed site. That state's energy includes this, on which the methods can differ much. The whole face can rebuild to a lower form. Its own record lists a doubt.", "r²SCAN+rVV10": -1.71, "HSE06-D3(BJ)": -1.58, "rev-vdW-DF2": -1.38, "RPBE": -0.34, "ωB97M-V": -1.7}, {"member": "NMe₃", "note": "[surface] + NMe₃ → [Hf with 1 NMe₃]. It starts from a rebuilt surface, 1.19 eV below the prepared one in r²SCAN+rVV10, in which the Hf atom has already come out onto the surface, 6.3 Å from its site, and has 6 F as neighbours. An O and an F have also traded sites 8 Å from that atom, which gives 0.2 eV of that gain. With 1 NMe₃, 1 of the surface's own O has changed site. That state's energy includes this, on which the methods can differ much. NMe₃ is trimethylamine. The whole face can rebuild to a lower form. Its own record lists a doubt.", "r²SCAN+rVV10": -1.77, "HSE06-D3(BJ)": -1.59, "rev-vdW-DF2": -1.36, "RPBE": 0.06, "ωB97M-V": -1.79}, {"member": "N₂H₄", "note": "[surface] + N₂H₄ → [Hf with 1 N₂H₄]. It starts from a rebuilt surface, 1.19 eV below the prepared one in r²SCAN+rVV10, in which the Hf atom has already come out onto the surface, 6.3 Å from its site, and has 6 F as neighbours. An O and an F have also traded sites 8 Å from that atom, which gives 0.2 eV of that gain. With 1 N₂H₄, 1 of the surface's own O has changed site. That state's energy includes this, on which the methods can differ much. With 1 N₂H₄, the Hf atom has moved 6.4 Å from its place in the rebuilt surface. The whole face can rebuild to a lower form. Its own record lists a doubt.", "r²SCAN+rVV10": -2.08, "HSE06-D3(BJ)": -1.71, "rev-vdW-DF2": -1.52, "RPBE": 0.19, "ωB97M-V": -2.05}, {"member": "PEt₃", "note": "[surface] + PEt₃ → [Hf with 1 PEt₃]. It starts from a rebuilt surface, 1.19 eV below the prepared one in r²SCAN+rVV10, in which the Hf atom has already come out onto the surface, 6.3 Å from its site, and has 6 F as neighbours. An O and an F have also traded sites 8 Å from that atom, which gives 0.2 eV of that gain. With 1 PEt₃, 1 of the surface's own O has changed site. That state's energy includes this, on which the methods can differ much. PEt₃ is triethylphosphine. The whole face can rebuild to a lower form. Its own record lists a doubt.", "r²SCAN+rVV10": -1.9, "HSE06-D3(BJ)": -1.88, "rev-vdW-DF2": -1.46, "RPBE": 0.07, "ωB97M-V": -1.86}, {"member": "PMe₃", "note": "[surface] + PMe₃ → [Hf with 1 PMe₃]. It starts from a rebuilt surface, 1.19 eV below the prepared one in r²SCAN+rVV10, in which the Hf atom has already come out onto the surface, 6.3 Å from its site, and has 6 F as neighbours. An O and an F have also traded sites 8 Å from that atom, which gives 0.2 eV of that gain. With 1 PMe₃, 1 of the surface's own O has changed site. That state's energy includes this, on which the methods can differ much. With 1 PMe₃, the Hf atom has moved 6.6 Å from its place in the rebuilt surface. PMe₃ is trimethylphosphine. By a learned potential, the surface with 1 PMe₃ on its Hf atom is metastable by about 0.6 eV. The whole face can rebuild to a lower form. Its own record lists a doubt.", "r²SCAN+rVV10": -1.71, "HSE06-D3(BJ)": -1.68, "rev-vdW-DF2": -1.32, "RPBE": 0.08, "ωB97M-V": -1.71}, {"member": "THF", "note": "[surface] + THF → [Hf with 1 THF]. It starts from a rebuilt surface, 1.19 eV below the prepared one in r²SCAN+rVV10, in which the Hf atom has already come out onto the surface, 6.3 Å from its site, and has 6 F as neighbours. An O and an F have also traded sites 8 Å from that atom, which gives 0.2 eV of that gain. With 1 THF, 1 of the surface's own O has changed site. That state's energy includes this, on which the methods can differ much. THF is tetrahydrofuran. The whole face can rebuild to a lower form. Its own record lists a doubt.", "r²SCAN+rVV10": -1.97, "HSE06-D3(BJ)": -1.77, "rev-vdW-DF2": -1.55, "RPBE": -0.04, "ωB97M-V": -1.98}, {"member": "TMEDA", "note": "[surface] + TMEDA → [Hf with 1 TMEDA]. It starts from a rebuilt surface, 1.19 eV below the prepared one in r²SCAN+rVV10, in which the Hf atom has already come out onto the surface, 6.3 Å from its site, and has 6 F as neighbours. An O and an F have also traded sites 8 Å from that atom, which gives 0.2 eV of that gain. With 1 TMEDA, 1 of the surface's own O has changed site. That state's energy includes this, on which the methods can differ much. With 1 TMEDA, the Hf atom has moved 6.4 Å from its place in the rebuilt surface. TMEDA is tetramethylethylenediamine. The whole face can rebuild to a lower form. Its own record lists a doubt.", "r²SCAN+rVV10": -3.06, "HSE06-D3(BJ)": -2.7, "rev-vdW-DF2": -2.37, "ωB97M-V": -3.18}, {"member": "en", "note": "[surface] + en → [Hf with 1 en]. It starts from a rebuilt surface, 1.19 eV below the prepared one in r²SCAN+rVV10, in which the Hf atom has already come out onto the surface, 6.3 Å from its site, and has 6 F as neighbours. An O and an F have also traded sites 8 Å from that atom, which gives 0.2 eV of that gain. With 1 en, 1 of the surface's own O has changed site. That state's energy includes this, on which the methods can differ much. en is ethylenediamine. The whole face can rebuild to a lower form. Its own record lists a doubt.", "r²SCAN+rVV10": -2.91, "HSE06-D3(BJ)": -2.77, "rev-vdW-DF2": -2.42, "RPBE": -0.75, "ωB97M-V": -2.88}, {"member": "py", "note": "[surface] + pyridine → [Hf with 1 py]. It starts from a rebuilt surface, 1.19 eV below the prepared one in r²SCAN+rVV10, in which the Hf atom has already come out onto the surface, 6.3 Å from its site, and has 6 F as neighbours. An O and an F have also traded sites 8 Å from that atom, which gives 0.2 eV of that gain. With 1 py, 1 of the surface's own O has changed site. That state's energy includes this, on which the methods can differ much. With 1 py, the Hf atom has moved 6.7 Å from its place in the rebuilt surface. py is pyridine. The whole face can rebuild to a lower form. Its own record lists a doubt.", "r²SCAN+rVV10": -2.1, "HSE06-D3(BJ)": -2.01, "rev-vdW-DF2": -1.72, "RPBE": -0.13, "ωB97M-V": -2.17}]}, {"quantity": "the energy for the atom to leave with its ligands, in eV", "methods_and_checks": ["A model of a step in thermal atomic layer etching. Materials and reagents are varied systematically, so this pair needn't be a known or workable etch. Each value is the energy of its equation's right side less the left, so a large positive one is a very unfavourable step. What isn't in square brackets is a gas. Each gas is the one written molecule, though some would condense or form dimers, as those of Al and Ga do strongly. Plane-wave PAW DFT, with no zero-point terms. Learned potentials proposed the structures, r²SCAN+rVV10 converged them, and any other method is a single point on those. RPBE has no dispersion term, so can put a state that dispersion binds, as it does a large adsorbed molecule, far too high. This sort of step hasn't been checked against measurements on surfaces. With two or more ligands on the atom, one search alone can miss a far lower form. "], "members": [{"member": "CH₃CN", "note": "[Hf with 1 CH₃CN] → [vacancy] + HfF₄(CH₃CN). It starts from a rebuilt surface, 1.19 eV below the prepared one in r²SCAN+rVV10, in which the Hf atom has already come out onto the surface, 6.3 Å from its site, and has 6 F as neighbours. An O and an F have also traded sites 8 Å from that atom, which gives 0.2 eV of that gain. With 1 CH₃CN, 1 of the surface's own O has changed site. That state's energy includes this, on which the methods can differ much. The whole face can rebuild to a lower form. Its own record lists a doubt.", "r²SCAN+rVV10": 3.71, "HSE06-D3(BJ)": 3.45, "rev-vdW-DF2": 2.86, "RPBE": 0.67, "ωB97M-V": 3.79}, {"member": "CO", "note": "[Hf with 1 CO] → [vacancy] + HfF₄(CO). It starts from a rebuilt surface, 1.19 eV below the prepared one in r²SCAN+rVV10, in which the Hf atom has already come out onto the surface, 6.3 Å from its site, and has 6 F as neighbours. An O and an F have also traded sites 8 Å from that atom, which gives 0.2 eV of that gain. With 1 CO, 1 of the surface's own O has changed site. That state's energy includes this, on which the methods can differ much. By a learned potential, the surface with 1 CO on its Hf atom is metastable by about 0.2 eV. The whole face can rebuild to a lower form. Its own record lists a doubt.", "r²SCAN+rVV10": 2.84, "HSE06-D3(BJ)": 2.56, "rev-vdW-DF2": 2.07, "RPBE": 0.18, "ωB97M-V": 2.89}, {"member": "DME", "note": "[Hf with 1 DME] → [vacancy] + HfF₄(DME). It starts from a rebuilt surface, 1.19 eV below the prepared one in r²SCAN+rVV10, in which the Hf atom has already come out onto the surface, 6.3 Å from its site, and has 6 F as neighbours. An O and an F have also traded sites 8 Å from that atom, which gives 0.2 eV of that gain. With 1 DME, 1 of the surface's own O has changed site. That state's energy includes this, on which the methods can differ much. The whole face can rebuild to a lower form. Its own record lists a doubt.", "r²SCAN+rVV10": 3.65, "HSE06-D3(BJ)": 3.48, "rev-vdW-DF2": 2.79, "RPBE": 0.36, "ωB97M-V": 3.77}, {"member": "NH₃", "note": "[Hf with 1 NH₃] → [vacancy] + HfF₄(NH₃). It starts from a rebuilt surface, 1.19 eV below the prepared one in r²SCAN+rVV10, in which the Hf atom has already come out onto the surface, 6.3 Å from its site, and has 6 F as neighbours. An O and an F have also traded sites 8 Å from that atom, which gives 0.2 eV of that gain. With 1 NH₃, 1 of the surface's own O has changed site. That state's energy includes this, on which the methods can differ much. The whole face can rebuild to a lower form. Its own record lists a doubt.", "r²SCAN+rVV10": 3.36, "HSE06-D3(BJ)": 3.11, "rev-vdW-DF2": 2.58, "RPBE": 0.63, "ωB97M-V": 3.45}, {"member": "NMe₃", "note": "[Hf with 1 NMe₃] → [vacancy] + HfF₄(NMe₃). It starts from a rebuilt surface, 1.19 eV below the prepared one in r²SCAN+rVV10, in which the Hf atom has already come out onto the surface, 6.3 Å from its site, and has 6 F as neighbours. An O and an F have also traded sites 8 Å from that atom, which gives 0.2 eV of that gain. With 1 NMe₃, 1 of the surface's own O has changed site. That state's energy includes this, on which the methods can differ much. The whole face can rebuild to a lower form. Its own record lists a doubt.", "r²SCAN+rVV10": 3.24, "HSE06-D3(BJ)": 3.02, "rev-vdW-DF2": 2.44, "RPBE": 0.34, "ωB97M-V": 3.36}, {"member": "N₂H₄", "note": "[Hf with 1 N₂H₄] → [vacancy] + HfF₄(N₂H₄). It starts from a rebuilt surface, 1.19 eV below the prepared one in r²SCAN+rVV10, in which the Hf atom has already come out onto the surface, 6.3 Å from its site, and has 6 F as neighbours. An O and an F have also traded sites 8 Å from that atom, which gives 0.2 eV of that gain. With 1 N₂H₄, 1 of the surface's own O has changed site. That state's energy includes this, on which the methods can differ much. With 1 N₂H₄, the Hf atom has moved 6.4 Å from its place in the rebuilt surface. The whole face can rebuild to a lower form. Its own record lists a doubt.", "r²SCAN+rVV10": 3.7, "HSE06-D3(BJ)": 3.26, "rev-vdW-DF2": 2.71, "RPBE": 0.16, "ωB97M-V": 3.8}, {"member": "PEt₃", "note": "[Hf with 1 PEt₃] → [vacancy] + HfF₄(PEt₃). It starts from a rebuilt surface, 1.19 eV below the prepared one in r²SCAN+rVV10, in which the Hf atom has already come out onto the surface, 6.3 Å from its site, and has 6 F as neighbours. An O and an F have also traded sites 8 Å from that atom, which gives 0.2 eV of that gain. With 1 PEt₃, 1 of the surface's own O has changed site. That state's energy includes this, on which the methods can differ much. The whole face can rebuild to a lower form. Its own record lists a doubt.", "r²SCAN+rVV10": 3.61, "HSE06-D3(BJ)": 3.42, "rev-vdW-DF2": 2.74, "RPBE": 0.39, "ωB97M-V": 3.71}, {"member": "PMe₃", "note": "[Hf with 1 PMe₃] → [vacancy] + HfF₄(PMe₃). It starts from a rebuilt surface, 1.19 eV below the prepared one in r²SCAN+rVV10, in which the Hf atom has already come out onto the surface, 6.3 Å from its site, and has 6 F as neighbours. An O and an F have also traded sites 8 Å from that atom, which gives 0.2 eV of that gain. With 1 PMe₃, 1 of the surface's own O has changed site. That state's energy includes this, on which the methods can differ much. With 1 PMe₃, the Hf atom has moved 6.6 Å from its place in the rebuilt surface. By a learned potential, the surface with 1 PMe₃ on its Hf atom is metastable by about 0.6 eV. The whole face can rebuild to a lower form. Its own record lists a doubt.", "r²SCAN+rVV10": 3.5, "HSE06-D3(BJ)": 3.3, "rev-vdW-DF2": 2.66, "RPBE": 0.38, "ωB97M-V": 3.64}, {"member": "THF", "note": "[Hf with 1 THF] → [vacancy] + HfF₄(THF). It starts from a rebuilt surface, 1.19 eV below the prepared one in r²SCAN+rVV10, in which the Hf atom has already come out onto the surface, 6.3 Å from its site, and has 6 F as neighbours. An O and an F have also traded sites 8 Å from that atom, which gives 0.2 eV of that gain. With 1 THF, 1 of the surface's own O has changed site. That state's energy includes this, on which the methods can differ much. The whole face can rebuild to a lower form. Its own record lists a doubt.", "r²SCAN+rVV10": 3.64, "HSE06-D3(BJ)": 3.38, "rev-vdW-DF2": 2.81, "RPBE": 0.55, "ωB97M-V": 3.76}, {"member": "TMEDA", "note": "[Hf with 1 TMEDA] → [vacancy] + HfF₄(TMEDA). It starts from a rebuilt surface, 1.19 eV below the prepared one in r²SCAN+rVV10, in which the Hf atom has already come out onto the surface, 6.3 Å from its site, and has 6 F as neighbours. An O and an F have also traded sites 8 Å from that atom, which gives 0.2 eV of that gain. With 1 TMEDA, 1 of the surface's own O has changed site. That state's energy includes this, on which the methods can differ much. With 1 TMEDA, the Hf atom has moved 6.4 Å from its place in the rebuilt surface. The whole face can rebuild to a lower form. Its own record lists a doubt.", "r²SCAN+rVV10": 3.68, "HSE06-D3(BJ)": 3.36, "rev-vdW-DF2": 2.71, "ωB97M-V": 3.85}, {"member": "en", "note": "[Hf with 1 en] → [vacancy] + HfF₄(en). It starts from a rebuilt surface, 1.19 eV below the prepared one in r²SCAN+rVV10, in which the Hf atom has already come out onto the surface, 6.3 Å from its site, and has 6 F as neighbours. An O and an F have also traded sites 8 Å from that atom, which gives 0.2 eV of that gain. With 1 en, 1 of the surface's own O has changed site. That state's energy includes this, on which the methods can differ much. The whole face can rebuild to a lower form. Its own record lists a doubt.", "r²SCAN+rVV10": 3.66, "HSE06-D3(BJ)": 3.49, "rev-vdW-DF2": 2.82, "RPBE": 0.58, "ωB97M-V": 3.71}, {"member": "py", "note": "[Hf with 1 py] → [vacancy] + HfF₄(py). It starts from a rebuilt surface, 1.19 eV below the prepared one in r²SCAN+rVV10, in which the Hf atom has already come out onto the surface, 6.3 Å from its site, and has 6 F as neighbours. An O and an F have also traded sites 8 Å from that atom, which gives 0.2 eV of that gain. With 1 py, 1 of the surface's own O has changed site. That state's energy includes this, on which the methods can differ much. With 1 py, the Hf atom has moved 6.7 Å from its place in the rebuilt surface. The whole face can rebuild to a lower form. Its own record lists a doubt.", "r²SCAN+rVV10": 3.68, "HSE06-D3(BJ)": 3.47, "rev-vdW-DF2": 2.85, "RPBE": 0.46, "ωB97M-V": 3.85}]}, {"quantity": "the energy of the whole removal from this site, in eV", "methods_and_checks": ["A model of a step in thermal atomic layer etching. Materials and reagents are varied systematically, so this pair needn't be a known or workable etch. Each value is the energy of its equation's right side less the left, so a large positive one is a very unfavourable step. What isn't in square brackets is a gas. Each gas is the one written molecule, though some would condense or form dimers, as those of Al and Ga do strongly. Plane-wave PAW DFT, with no zero-point terms. Learned potentials proposed the structures, r²SCAN+rVV10 converged them, and any other method is a single point on those. RPBE has no dispersion term, so can put a state that dispersion binds, as it does a large adsorbed molecule, far too high. This sort of step hasn't been checked against measurements on surfaces. With two or more ligands on the atom, one search alone can miss a far lower form. "], "members": [{"member": "CH₃CN", "note": "[surface] + CH₃CN → [vacancy] + HfF₄(CH₃CN). It starts from a rebuilt surface, 1.19 eV below the prepared one in r²SCAN+rVV10, in which the Hf atom has already come out onto the surface, 6.3 Å from its site, and has 6 F as neighbours. An O and an F have also traded sites 8 Å from that atom, which gives 0.2 eV of that gain. The whole face can rebuild to a lower form. Its own record lists a doubt.", "r²SCAN+rVV10": 1.92, "HSE06-D3(BJ)": 1.8, "rev-vdW-DF2": 1.45, "RPBE": 0.53, "ωB97M-V": 2.03}, {"member": "CO", "note": "[surface] + CO → [vacancy] + HfF₄(CO). It starts from a rebuilt surface, 1.19 eV below the prepared one in r²SCAN+rVV10, in which the Hf atom has already come out onto the surface, 6.3 Å from its site, and has 6 F as neighbours. An O and an F have also traded sites 8 Å from that atom, which gives 0.2 eV of that gain. The whole face can rebuild to a lower form. Its own record lists a doubt.", "r²SCAN+rVV10": 2.41, "HSE06-D3(BJ)": 2.28, "rev-vdW-DF2": 1.9, "RPBE": 0.91, "ωB97M-V": 2.55}, {"member": "DME", "note": "[surface] + DME → [vacancy] + HfF₄(DME). It starts from a rebuilt surface, 1.19 eV below the prepared one in r²SCAN+rVV10, in which the Hf atom has already come out onto the surface, 6.3 Å from its site, and has 6 F as neighbours. An O and an F have also traded sites 8 Å from that atom, which gives 0.2 eV of that gain. The whole face can rebuild to a lower form. Its own record lists a doubt.", "r²SCAN+rVV10": 1.27, "HSE06-D3(BJ)": 1.34, "rev-vdW-DF2": 0.96, "RPBE": 0.54, "ωB97M-V": 1.34}, {"member": "NH₃", "note": "[surface] + NH₃ → [vacancy] + HfF₄(NH₃). It starts from a rebuilt surface, 1.19 eV below the prepared one in r²SCAN+rVV10, in which the Hf atom has already come out onto the surface, 6.3 Å from its site, and has 6 F as neighbours. An O and an F have also traded sites 8 Å from that atom, which gives 0.2 eV of that gain. The whole face can rebuild to a lower form. Its own record lists a doubt.", "r²SCAN+rVV10": 1.65, "HSE06-D3(BJ)": 1.53, "rev-vdW-DF2": 1.2, "RPBE": 0.29, "ωB97M-V": 1.75}, {"member": "NMe₃", "note": "[surface] + NMe₃ → [vacancy] + HfF₄(NMe₃). It starts from a rebuilt surface, 1.19 eV below the prepared one in r²SCAN+rVV10, in which the Hf atom has already come out onto the surface, 6.3 Å from its site, and has 6 F as neighbours. An O and an F have also traded sites 8 Å from that atom, which gives 0.2 eV of that gain. The whole face can rebuild to a lower form. Its own record lists a doubt.", "r²SCAN+rVV10": 1.48, "HSE06-D3(BJ)": 1.42, "rev-vdW-DF2": 1.08, "RPBE": 0.4, "ωB97M-V": 1.57}, {"member": "N₂H₄", "note": "[surface] + N₂H₄ → [vacancy] + HfF₄(N₂H₄). It starts from a rebuilt surface, 1.19 eV below the prepared one in r²SCAN+rVV10, in which the Hf atom has already come out onto the surface, 6.3 Å from its site, and has 6 F as neighbours. An O and an F have also traded sites 8 Å from that atom, which gives 0.2 eV of that gain. The whole face can rebuild to a lower form. Its own record lists a doubt.", "r²SCAN+rVV10": 1.61, "HSE06-D3(BJ)": 1.55, "rev-vdW-DF2": 1.19, "RPBE": 0.35, "ωB97M-V": 1.76}, {"member": "PEt₃", "note": "[surface] + PEt₃ → [vacancy] + HfF₄(PEt₃). It starts from a rebuilt surface, 1.19 eV below the prepared one in r²SCAN+rVV10, in which the Hf atom has already come out onto the surface, 6.3 Å from its site, and has 6 F as neighbours. An O and an F have also traded sites 8 Å from that atom, which gives 0.2 eV of that gain. The whole face can rebuild to a lower form. Its own record lists a doubt.", "r²SCAN+rVV10": 1.71, "HSE06-D3(BJ)": 1.54, "rev-vdW-DF2": 1.28, "RPBE": 0.46, "ωB97M-V": 1.86}, {"member": "PMe₃", "note": "[surface] + PMe₃ → [vacancy] + HfF₄(PMe₃). It starts from a rebuilt surface, 1.19 eV below the prepared one in r²SCAN+rVV10, in which the Hf atom has already come out onto the surface, 6.3 Å from its site, and has 6 F as neighbours. An O and an F have also traded sites 8 Å from that atom, which gives 0.2 eV of that gain. The whole face can rebuild to a lower form. Its own record lists a doubt.", "r²SCAN+rVV10": 1.79, "HSE06-D3(BJ)": 1.61, "rev-vdW-DF2": 1.34, "RPBE": 0.45, "ωB97M-V": 1.93}, {"member": "THF", "note": "[surface] + THF → [vacancy] + HfF₄(THF). It starts from a rebuilt surface, 1.19 eV below the prepared one in r²SCAN+rVV10, in which the Hf atom has already come out onto the surface, 6.3 Å from its site, and has 6 F as neighbours. An O and an F have also traded sites 8 Å from that atom, which gives 0.2 eV of that gain. The whole face can rebuild to a lower form. Its own record lists a doubt.", "r²SCAN+rVV10": 1.67, "HSE06-D3(BJ)": 1.62, "rev-vdW-DF2": 1.26, "RPBE": 0.51, "ωB97M-V": 1.77}, {"member": "TMEDA", "note": "[surface] + TMEDA → [vacancy] + HfF₄(TMEDA). It starts from a rebuilt surface, 1.19 eV below the prepared one in r²SCAN+rVV10, in which the Hf atom has already come out onto the surface, 6.3 Å from its site, and has 6 F as neighbours. An O and an F have also traded sites 8 Å from that atom, which gives 0.2 eV of that gain. The whole face can rebuild to a lower form. Its own record lists a doubt.", "r²SCAN+rVV10": 0.62, "HSE06-D3(BJ)": 0.66, "rev-vdW-DF2": 0.34, "RPBE": 0.04, "ωB97M-V": 0.67}, {"member": "en", "note": "[surface] + en → [vacancy] + HfF₄(en). It starts from a rebuilt surface, 1.19 eV below the prepared one in r²SCAN+rVV10, in which the Hf atom has already come out onto the surface, 6.3 Å from its site, and has 6 F as neighbours. An O and an F have also traded sites 8 Å from that atom, which gives 0.2 eV of that gain. The whole face can rebuild to a lower form. Its own record lists a doubt.", "r²SCAN+rVV10": 0.75, "HSE06-D3(BJ)": 0.71, "rev-vdW-DF2": 0.4, "RPBE": -0.17, "ωB97M-V": 0.83}, {"member": "py", "note": "[surface] + pyridine → [vacancy] + HfF₄(py). It starts from a rebuilt surface, 1.19 eV below the prepared one in r²SCAN+rVV10, in which the Hf atom has already come out onto the surface, 6.3 Å from its site, and has 6 F as neighbours. An O and an F have also traded sites 8 Å from that atom, which gives 0.2 eV of that gain. The whole face can rebuild to a lower form. Its own record lists a doubt.", "r²SCAN+rVV10": 1.58, "HSE06-D3(BJ)": 1.47, "rev-vdW-DF2": 1.13, "RPBE": 0.33, "ωB97M-V": 1.68}], "agreement": {"margin": 0.03, "all methods but RPBE": {"on_each_member's_sign": {"agree": 12, "disagree": 0}, "on_each_pair's_order": {"agree": 58, "disagree": 1, "too_close_to_tell": 7}}, "all methods": {"on_each_member's_sign": {"agree": 11, "disagree": 1}, "on_each_pair's_order": {"agree": 43, "disagree": 14, "too_close_to_tell": 9}}, "HSE06-D3(BJ) against r²SCAN+rVV10": {"on_each_member's_sign": {"agree": 12, "disagree": 0}, "on_each_pair's_order": {"agree": 59, "disagree": 1, "too_close_to_tell": 6}, "mean_difference": -0.0775, "mean_absolute_difference_as_percent_of_the_mean_size": 6.2, "mean_absolute_difference_in_changes_between_members_as_percent_of_their_mean_size": 16.6}, "rev-vdW-DF2 against r²SCAN+rVV10": {"on_each_member's_sign": {"agree": 12, "disagree": 0}, "on_each_pair's_order": {"agree": 62, "disagree": 0, "too_close_to_tell": 4}, "mean_difference": -0.411, "mean_absolute_difference_as_percent_of_the_mean_size": 26.7, "mean_absolute_difference_in_changes_between_members_as_percent_of_their_mean_size": 14.3}, "ωB97M-V against r²SCAN+rVV10": {"on_each_member's_sign": {"agree": 12, "disagree": 0}, "on_each_pair's_order": {"agree": 62, "disagree": 0, "too_close_to_tell": 4}, "mean_difference": 0.107, "mean_absolute_difference_as_percent_of_the_mean_size": 6.9, "mean_absolute_difference_in_changes_between_members_as_percent_of_their_mean_size": 7.1}, "RPBE against r²SCAN+rVV10": {"on_each_member's_sign": {"agree": 11, "disagree": 1}, "on_each_pair's_order": {"agree": 46, "disagree": 14, "too_close_to_tell": 6}, "mean_difference": -1.15, "mean_absolute_difference_as_percent_of_the_mean_size": 74.9, "mean_absolute_difference_in_changes_between_members_as_percent_of_their_mean_size": 58.7}}}]}